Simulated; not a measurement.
{"material": "P4₂/mnm GeO₂(110) on F-43m CdS(110)", "family": "junctions of semiconductors and insulators", "design": {"substrate": "CdS F-43m", "film": "GeO2", "fit": 1}, "method": "One abrupt interface between two stoichiometric slabs in vacuum, at 0 K, with the film strained to the substrate. Indices are on the axes of each space group's standard setting. Each crystal was relaxed beforehand in r²SCAN+rVV10 in VASP. The learned potential PET-MAD ranked its faces and endings, and with D3 chose the arrangement, and but for magnetic metals and some other magnets set the film's thinning and inner displacements and each slab's far face, which DFT holds as they are. r²SCAN+rVV10 in our DFT code (PAW, 480 eV, dipole correction) relaxed up to 6 Å on each side of the interface, and the same atoms of each slab alone, for up to three pairs of endings. The values are those of the pair with the highest work of separation less the cost of its two cuts, which is the potential's less what the bare slabs gain in DFT. Band edges are those of the unstrained bulk crystals in HSE06, plus any spin–orbit shift from r²SCAN in VASP, lined up by the atoms' potentials in each slab's middle, and followed to the interface along any field there.", "check_against_measurements": {"summary": "The valence offsets were compared with published measurements on 103 pairs, whatever face was measured, and the conduction offsets on 40, many of them derived from measured gaps. They were 0.91 and 0.93 eV off (root mean square). Half of the valence offsets were within 0.38 eV, but 19 missed by over 1 eV, and the worst by 3.9 eV. Sorted afterwards, those with a face that is said to be made neutral by a partly filled plane, or with a warning of a field, did no better than predicting no change, and those with a gap of over 6 eV were about 1.2 eV off. The work and the dipole are unchecked. About a fifth of the library was added after this comparison: most of its magnets, ordered alloys and semimetals, every crystal of over 24 atoms, and those with Pr, Nd or a noble gas.", "properties": {"valence offset": {"bar": "missed, with a mean error in a change of 0.92 eV, against a bar of 0.35 and 1.76 for predicting no change", "least_change_taken_as_resolved": "0.95 eV"}, "conduction offset": {"bar": "missed, with a mean error in a change of 0.70 eV, against a bar of 0.35 and 1.42 for predicting no change", "least_change_taken_as_resolved": "0.95 eV"}}}, "known_limit": "Our DFT code often warns that a k-mesh, which is shifted off Γ, lacks the crystal's symmetry. For 107 bulk crystals with that warning, the HSE06 gaps were within 0.1 eV of VASP's. Its effect on the slabs is untested.", "warnings": ["Nothing tests how far the two crystals would react in time, or whether this interface could be grown. Other faces, endings or oxygen contents can give very different values."], "substrate": {"formula": "CdS", "space_group": "F-43m", "lattice_lengths_A": [5.862, 5.862, 5.862], "face": "(110)", "cells_in_the_ending": 1, "outer_planes_before_relaxing": "CdS, CdS at 2.1 Å", "on_the_relaxed_bare_face": "each element's outermost atom lies at a depth of 0.0 Å for S and 0.7 Å for Cd", "hse06_gap_eV": 2.11, "r2scan_rvv10_gap_without_spin_orbit_coupling_eV": 1.5, "spin_orbit_coupling_included": true, "bare_ionisation_energy_eV": 6.7, "bare_electron_affinity_eV": 4.59}, "film": {"formula": "GeO2", "space_group": "P4_2/mnm", "lattice_lengths_A": [4.4, 4.4, 2.875], "face": "(110)", "cells_in_the_ending": 1, "outer_planes_before_relaxing": "O, Ge₂O₂ at 1.2 Å, O at 2.4 Å", "on_the_relaxed_bare_face": "each element's outermost atom lies at a depth of 0.0 Å for O and 1.1 Å for Ge", "note": "The lattice lengths are the unstrained crystal's, and the bare levels the strained film's.", "hse06_gap_eV": 3.75, "r2scan_rvv10_gap_without_spin_orbit_coupling_eV": 2.51, "spin_orbit_coupling_included": true, "bare_ionisation_energy_eV": 9.31, "bare_electron_affinity_eV": 5.56}, "fit": "4 cells of GeO₂(110) on 3 of CdS(110), with [001] along [001], in 72.9 Å² and 210 atoms; the film is strained by +1.9% and −0.1% in the plane and −0.5% along its normal", "values": {"valence_offset_eV": -2.24, "conduction_offset_eV": -0.6, "work_of_separation_J_per_m2": 0.41, "shortest_distance_across_A": 2.36, "interface_dipole_eV": 0.37, "alignment": "staggered (type II), with the lower conduction edge in GeO₂ and the higher valence edge in CdS"}, "standard_errors": {}, "definitions": {"valence_offset_eV": "The film's valence edge less the substrate's.", "conduction_offset_eV": "The film's conduction edge less the substrate's.", "work_of_separation_J_per_m2": "The energy to part the interface into two relaxed slabs, with the film still strained.", "shortest_distance_across_A": "The shortest distance between an atom of the substrate and one of the film.", "interface_dipole_eV": "How far joining raises the film's levels against the substrate's, from where a common vacuum level puts them."}, "search": ["the learned potential PET-MAD, with D3's dispersion, relaxed 32 placings, and has a work of separation of 0.37 J/m² for this one", "CdS ends, before relaxing and in one cell of its face, in CdS, CdS at 2.1 Å", "GeO₂ ends, before relaxing and in one cell of its face, in O, Ge₂O₂ at 1.2 Å, O at 2.4 Å"], "other_endings": [], "bonding": "shortest distance across 2.36 Å (O–Cd, the film's atom first); contacts within 1.17 times their covalent radii and 0.7 Å of both atoms' shortest: O–Cd 2.7 per nm² at 2.36 Å, Ge–S 1.4 per nm² at 2.54 Å", "structure": {"cell_A": [[0.0, 5.862, 0.0], [-12.435, 0.0, 0.0], [0.0, 0.0, 56.0]], "symbols": "Cd S Cd S Cd S Cd S Cd S Cd S Cd S Cd S Cd S Cd S Cd S Cd S Cd S Cd S Cd S Cd S Cd S Cd S Cd S Cd S Cd S Cd S Cd S Cd S Cd S Cd S Cd S Cd S Cd S Cd S Cd S Cd S Cd S O Ge Ge O O O O Ge Ge O O O O Ge Ge O O O O Ge Ge O O O O Ge Ge O O O O Ge Ge O O O O Ge Ge O O O O Ge Ge O O O O Ge Ge O O O O Ge Ge O O O O Ge Ge O O O O Ge Ge O O O O Ge Ge O O O O Ge Ge O O O O Ge Ge O O O O Ge Ge O O O O Ge Ge O O O O Ge Ge O O O O Ge Ge O O O O Ge Ge O O O O Ge Ge O O O O Ge Ge O O O O Ge Ge O O O O Ge Ge O O O", "substrate_atoms": 66, "positions_from_the_learned_potential_A": [[-8.28, 0.44, 8.25], [-6.21, 1.59, 7.6], [-6.21, 2.96, 9.7], [-8.28, 4.42, 9.87], [-8.29, 0.05, 11.93], [-6.21, 1.51, 11.84], [-6.22, 2.93, 13.94], [-8.29, 4.4, 13.94], [-8.29, 0.0, 16.01], [-6.22, 1.47, 16.01], [-6.22, 2.93, 18.09], [-8.29, 4.4, 18.09], [-8.29, 0.0, 20.16], [-6.22, 1.47, 20.16], [-6.22, 2.93, 22.23], [-8.29, 4.4, 22.23], [-8.4, 5.82, 24.37], [-6.31, 1.42, 24.22], [-6.35, 2.96, 26.29], [-8.37, 4.46, 26.53], [-8.1, 0.22, 28.51], [-5.99, 1.49, 28.21], [-4.14, 0.44, 8.25], [-2.06, 1.59, 7.6], [-2.07, 2.96, 9.7], [-4.14, 4.42, 9.87], [-4.14, 0.05, 11.93], [-2.07, 1.51, 11.84], [-2.07, 2.93, 13.94], [-4.15, 4.4, 13.94], [-4.15, 0.0, 16.01], [-2.07, 1.47, 16.01], [-2.07, 2.93, 18.09], [-4.15, 4.4, 18.09], [-4.15, 0.0, 20.16], [-2.07, 1.47, 20.16], [-2.07, 2.93, 22.23], [-4.15, 4.4, 22.23], [-4.14, 0.16, 24.14], [-1.97, 1.43, 24.22], [-1.93, 2.97, 26.29], [-4.14, 4.17, 25.89], [-4.14, 0.2, 27.38], [-2.28, 1.49, 28.2], [-12.43, 0.44, 8.25], [-10.36, 1.59, 7.6], [-10.36, 2.96, 9.7], [-12.43, 4.42, 9.87], [-12.43, 0.05, 11.93], [-10.36, 1.51, 11.84], [-10.36, 2.93, 13.94], [0.0, 4.4, 13.94], [0.0, 0.0, 16.01], [-10.36, 1.47, 16.01], [-10.36, 2.93, 18.09], [0.0, 4.4, 18.09], [0.0, 0.0, 20.16], [-10.36, 1.47, 20.16], [-10.36, 2.93, 22.23], [0.0, 4.4, 22.23], [-12.32, 5.82, 24.37], [-10.36, 1.58, 24.47], [-10.36, 2.88, 26.77], [-12.34, 4.46, 26.53], [-0.17, 0.22, 28.51], [-10.35, 1.47, 28.97], [-4.14, 2.05, 48.4], [-1.03, 2.05, 47.03], [-4.14, 3.52, 47.34], [-2.18, 3.52, 47.32], [-12.31, 3.52, 47.32], [-4.14, 2.05, 45.97], [-1.03, 2.05, 45.24], [-4.14, 2.05, 44.11], [-1.03, 3.51, 44.01], [-11.58, 3.51, 44.06], [-2.91, 3.51, 44.06], [-1.03, 2.05, 42.86], [-4.14, 2.05, 42.17], [-1.03, 2.05, 40.97], [-4.14, 3.51, 40.97], [-2.23, 3.51, 40.97], [-12.26, 3.52, 40.97], [-4.14, 2.05, 39.76], [-1.03, 2.05, 39.08], [-4.14, 2.05, 37.87], [-1.03, 3.51, 37.87], [-11.56, 3.51, 37.87], [-2.93, 3.52, 37.87], [-1.03, 2.05, 36.67], [-4.14, 2.05, 35.98], [-1.03, 2.05, 34.76], [-4.14, 3.51, 34.84], [-2.26, 3.52, 34.78], [-12.25, 3.52, 34.77], [-4.14, 2.06, 33.58], [-1.07, 2.06, 32.9], [-4.14, 2.06, 31.79], [-1.0, 3.54, 31.53], [-11.51, 3.56, 31.55], [-2.97, 3.53, 31.49], [-0.91, 2.05, 30.52], [-10.36, 2.05, 48.4], [-7.25, 2.05, 47.03], [-10.36, 3.52, 47.34], [-8.4, 3.52, 47.32], [-6.1, 3.52, 47.32], [-10.35, 2.05, 45.97], [-7.25, 2.05, 45.24], [-10.35, 2.05, 44.11], [-7.25, 3.51, 44.01], [-5.36, 3.51, 44.06], [-9.13, 3.51, 44.06], [-7.24, 2.05, 42.86], [-10.35, 2.05, 42.17], [-7.25, 2.05, 40.97], [-10.35, 3.51, 40.97], [-8.45, 3.51, 40.97], [-6.04, 3.52, 40.97], [-10.35, 2.05, 39.76], [-7.25, 2.05, 39.08], [-10.35, 2.05, 37.87], [-7.25, 3.51, 37.87], [-5.34, 3.51, 37.87], [-9.15, 3.52, 37.87], [-7.24, 2.05, 36.67], [-10.35, 2.05, 35.98], [-7.24, 2.05, 34.76], [-10.35, 3.49, 34.81], [-8.45, 3.52, 34.77], [-6.01, 3.52, 34.79], [-10.36, 2.06, 33.54], [-7.2, 2.06, 32.9], [-10.35, 2.03, 31.59], [-7.28, 3.54, 31.53], [-5.3, 3.53, 31.48], [-9.19, 3.56, 31.55], [-7.36, 2.05, 30.52], [-4.14, 4.98, 48.4], [-1.03, 4.98, 47.03], [-4.14, 0.58, 47.34], [-2.18, 0.58, 47.32], [-12.31, 0.58, 47.32], [-4.14, 4.98, 45.97], [-1.03, 4.98, 45.24], [-4.14, 4.98, 44.11], [-1.03, 0.58, 44.01], [-11.58, 0.58, 44.06], [-2.91, 0.58, 44.06], [-1.03, 4.98, 42.86], [-4.14, 4.98, 42.17], [-1.03, 4.98, 40.97], [-4.14, 0.58, 40.97], [-2.23, 0.58, 40.97], [-12.26, 0.59, 40.97], [-4.14, 4.98, 39.76], [-1.03, 4.98, 39.08], [-4.14, 4.98, 37.87], [-1.03, 0.58, 37.87], [-11.56, 0.58, 37.87], [-2.93, 0.59, 37.87], [-1.03, 4.98, 36.67], [-4.14, 4.98, 35.98], [-1.03, 4.98, 34.76], [-4.14, 0.59, 34.84], [-2.26, 0.58, 34.77], [-12.25, 0.58, 34.76], [-4.14, 4.98, 33.59], [-1.07, 4.97, 32.86], [-4.14, 4.99, 31.81], [-1.02, 0.61, 31.63], [-11.53, 0.53, 31.64], [-2.98, 0.6, 31.52], [-1.0, 5.04, 30.43], [-10.36, 4.98, 48.4], [-7.25, 4.98, 47.03], [-10.36, 0.58, 47.34], [-8.4, 0.58, 47.32], [-6.1, 0.58, 47.32], [-10.35, 4.98, 45.97], [-7.25, 4.98, 45.24], [-10.35, 4.98, 44.11], [-7.25, 0.58, 44.01], [-5.36, 0.58, 44.06], [-9.13, 0.58, 44.06], [-7.24, 4.98, 42.86], [-10.35, 4.98, 42.17], [-7.25, 4.98, 40.97], [-10.35, 0.58, 40.97], [-8.45, 0.58, 40.97], [-6.04, 0.59, 40.97], [-10.35, 4.98, 39.76], [-7.25, 4.98, 39.08], [-10.35, 4.98, 37.87], [-7.25, 0.58, 37.87], [-5.34, 0.58, 37.87], [-9.15, 0.59, 37.87], [-7.24, 4.98, 36.67], [-10.35, 4.98, 35.98], [-7.24, 4.98, 34.76], [-10.35, 0.6, 34.81], [-8.45, 0.58, 34.76], [-6.02, 0.58, 34.78], [-10.36, 4.97, 33.64], [-7.2, 4.97, 32.86], [-10.36, 4.97, 31.88], [-7.25, 0.61, 31.62], [-5.29, 0.6, 31.52], [-9.18, 0.53, 31.64], [-7.28, 5.04, 30.43]], "relaxed_positions_A": [[-8.28, 0.44, 8.25], [-6.21, 1.59, 7.6], [-6.21, 2.96, 9.7], [-8.28, 4.42, 9.87], [-8.29, 0.05, 11.93], [-6.21, 1.51, 11.84], [-6.22, 2.93, 13.94], [-8.29, 4.4, 13.94], [-8.29, 0.0, 16.01], [-6.22, 1.47, 16.01], [-6.22, 2.93, 18.09], [-8.29, 4.4, 18.09], [-8.29, 0.0, 20.16], [-6.22, 1.47, 20.16], [-6.22, 2.93, 22.23], [-8.29, 4.4, 22.23], [-8.39, 5.81, 24.35], [-6.32, 1.42, 24.23], [-6.34, 2.97, 26.26], [-8.36, 4.47, 26.55], [-8.07, 0.26, 28.49], [-5.97, 1.52, 28.21], [-4.14, 0.44, 8.25], [-2.06, 1.59, 7.6], [-2.07, 2.96, 9.7], [-4.14, 4.42, 9.87], [-4.14, 0.05, 11.93], [-2.07, 1.51, 11.84], [-2.07, 2.93, 13.94], [-4.15, 4.4, 13.94], [-4.15, 0.0, 16.01], [-2.07, 1.47, 16.01], [-2.07, 2.93, 18.09], [-4.15, 4.4, 18.09], [-4.15, 0.0, 20.16], [-2.07, 1.47, 20.16], [-2.07, 2.93, 22.23], [-4.15, 4.4, 22.23], [-4.14, 0.16, 24.13], [-1.97, 1.42, 24.23], [-1.94, 2.97, 26.26], [-4.14, 4.17, 25.88], [-4.14, 0.16, 27.42], [-2.31, 1.52, 28.22], [-12.43, 0.44, 8.25], [-10.36, 1.59, 7.6], [-10.36, 2.96, 9.7], [-12.43, 4.42, 9.87], [-12.43, 0.05, 11.93], [-10.36, 1.51, 11.84], [-10.36, 2.93, 13.94], [0.0, 4.4, 13.94], [0.0, 0.0, 16.01], [-10.36, 1.47, 16.01], [-10.36, 2.93, 18.09], [0.0, 4.4, 18.09], [0.0, 0.0, 20.16], [-10.36, 1.47, 20.16], [-10.36, 2.93, 22.23], [0.0, 4.4, 22.23], [-12.33, 5.81, 24.35], [-10.36, 1.57, 24.48], [-10.36, 2.91, 26.72], [-12.35, 4.47, 26.55], [-0.2, 0.26, 28.49], [-10.36, 1.51, 29.04], [-4.14, 2.05, 48.4], [-1.03, 2.05, 47.04], [-4.14, 3.52, 47.35], [-2.18, 3.52, 47.32], [-12.31, 3.52, 47.32], [-4.14, 2.05, 45.98], [-1.03, 2.05, 45.25], [-4.14, 2.05, 44.12], [-1.03, 3.52, 44.01], [-11.58, 3.52, 44.06], [-2.91, 3.52, 44.06], [-1.03, 2.05, 42.86], [-4.14, 2.05, 42.18], [-1.03, 2.05, 40.97], [-4.14, 3.52, 40.97], [-2.24, 3.51, 40.97], [-12.26, 3.52, 40.97], [-4.14, 2.05, 39.77], [-1.03, 2.05, 39.08], [-4.14, 2.05, 37.88], [-1.03, 3.52, 37.88], [-11.56, 3.51, 37.88], [-2.93, 3.52, 37.87], [-1.03, 2.05, 36.67], [-4.14, 2.05, 35.98], [-1.03, 2.05, 34.75], [-4.14, 3.52, 34.83], [-2.26, 3.52, 34.8], [-12.26, 3.52, 34.78], [-4.14, 2.07, 33.58], [-1.08, 2.06, 32.91], [-4.14, 2.07, 31.77], [-1.0, 3.55, 31.53], [-11.52, 3.57, 31.56], [-2.98, 3.54, 31.5], [-0.9, 2.06, 30.53], [-10.36, 2.05, 48.4], [-7.25, 2.05, 47.04], [-10.36, 3.52, 47.35], [-8.4, 3.52, 47.32], [-6.1, 3.52, 47.32], [-10.36, 2.05, 45.98], [-7.25, 2.05, 45.25], [-10.36, 2.05, 44.12], [-7.25, 3.52, 44.01], [-5.36, 3.52, 44.06], [-9.13, 3.52, 44.06], [-7.25, 2.05, 42.86], [-10.36, 2.05, 42.18], [-7.25, 2.05, 40.97], [-10.36, 3.52, 40.97], [-8.45, 3.51, 40.97], [-6.04, 3.52, 40.97], [-10.35, 2.05, 39.77], [-7.25, 2.05, 39.08], [-10.36, 2.05, 37.88], [-7.25, 3.52, 37.88], [-5.34, 3.51, 37.88], [-9.15, 3.52, 37.87], [-7.25, 2.05, 36.67], [-10.36, 2.05, 35.98], [-7.24, 2.05, 34.75], [-10.36, 3.49, 34.8], [-8.45, 3.52, 34.78], [-6.01, 3.52, 34.8], [-10.36, 2.07, 33.54], [-7.2, 2.06, 32.91], [-10.36, 2.04, 31.52], [-7.28, 3.55, 31.53], [-5.3, 3.54, 31.5], [-9.19, 3.57, 31.56], [-7.38, 2.06, 30.54], [-4.14, 4.98, 48.4], [-1.03, 4.98, 47.04], [-4.14, 0.59, 47.35], [-2.18, 0.59, 47.32], [-12.31, 0.59, 47.32], [-4.14, 4.98, 45.98], [-1.03, 4.98, 45.25], [-4.14, 4.98, 44.12], [-1.03, 0.59, 44.01], [-11.58, 0.59, 44.06], [-2.91, 0.59, 44.06], [-1.03, 4.98, 42.86], [-4.14, 4.98, 42.18], [-1.03, 4.98, 40.97], [-4.14, 0.59, 40.97], [-2.24, 0.58, 40.97], [-12.26, 0.59, 40.97], [-4.14, 4.98, 39.77], [-1.03, 4.98, 39.08], [-4.14, 4.98, 37.88], [-1.03, 0.59, 37.88], [-11.56, 0.58, 37.88], [-2.93, 0.59, 37.87], [-1.03, 4.98, 36.67], [-4.14, 4.98, 35.98], [-1.03, 4.98, 34.75], [-4.14, 0.59, 34.83], [-2.26, 0.58, 34.79], [-12.26, 0.58, 34.77], [-4.14, 4.98, 33.6], [-1.07, 4.98, 32.87], [-4.14, 5.0, 31.8], [-1.02, 0.61, 31.63], [-11.53, 0.54, 31.67], [-2.97, 0.6, 31.54], [-0.99, 5.05, 30.44], [-10.36, 4.98, 48.4], [-7.25, 4.98, 47.04], [-10.36, 0.59, 47.35], [-8.4, 0.59, 47.32], [-6.1, 0.59, 47.32], [-10.36, 4.98, 45.98], [-7.25, 4.98, 45.25], [-10.36, 4.98, 44.12], [-7.25, 0.59, 44.01], [-5.36, 0.59, 44.06], [-9.13, 0.59, 44.06], [-7.25, 4.98, 42.86], [-10.36, 4.98, 42.18], [-7.25, 4.98, 40.97], [-10.36, 0.59, 40.97], [-8.45, 0.58, 40.97], [-6.04, 0.59, 40.97], [-10.35, 4.98, 39.77], [-7.25, 4.98, 39.08], [-10.36, 4.98, 37.88], [-7.25, 0.59, 37.88], [-5.34, 0.58, 37.88], [-9.15, 0.59, 37.87], [-7.25, 4.98, 36.67], [-10.36, 4.98, 35.98], [-7.24, 4.98, 34.75], [-10.36, 0.61, 34.79], [-8.45, 0.59, 34.78], [-6.02, 0.58, 34.79], [-10.36, 4.97, 33.64], [-7.2, 4.98, 32.87], [-10.36, 4.98, 31.87], [-7.26, 0.61, 31.63], [-5.3, 0.6, 31.54], [-9.18, 0.54, 31.67], [-7.28, 5.05, 30.44]], "largest_force_eV_per_A": 0.169}, "run_times": ["structure search with the learned potential PET-MAD and D3 (210 atoms): 615 s on 16 vCPUs (Intel Xeon).", "r²SCAN+rVV10 potentials and edges of a bulk crystal in our DFT code, 2 runs (2 to 6 atoms): 4 to 13 s each on 16 vCPUs (AMD EPYC, Intel Xeon).", "HSE06 band edges of a bulk crystal in our DFT code, 2 runs (2 to 6 atoms): 5 to 7 s each on 16 vCPUs (AMD EPYC, Intel Xeon).", "r²SCAN+rVV10 relaxation of a slab in our DFT code, 3 runs (66 to 210 atoms): 56 to 2,656 s each on 16 vCPUs (AMD EPYC).", "r²SCAN+rVV10 single point of a slab in our DFT code, 3 runs (66 to 210 atoms): 62 to 257 s each on 16 vCPUs (AMD EPYC)."]}